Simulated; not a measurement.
{"series": "Adsorption of SiH3(NMe2) on β-Ga₂O₃(010)", "what_changes": "how the surface is ended", "about": "These values are gathered from the members' own records, and the series may have further members that aren't given here. A pair of members is compared in the methods that have both. The methods disagree on it if two put it in opposite orders, each by more than any stated margin, and it's otherwise too close to tell if one is within that margin. Signs are counted likewise. A percentage is null where the mean size is within the margin. Agreement between methods doesn't show that they're right.", "quantities": [{"quantity": "adsorption energy, in eV", "methods_and_checks": ["Plane-wave PAW DFT, with one adsorbate in a periodic slab's cell. A learned potential proposed the poses, r²SCAN+rVV10 relaxed the best, and the other functionals took its lowest structure, which they relaxed again on metals and left as it was elsewhere, so another form may be lower in them. Each value is for the lowest structure found in which the adsorbate stays whole, counted from the clean slab and the free adsorbate, and is negative for binding. A member that reacted in every start, or in effect in its lowest structure, is missing. Reactions weren't searched for and no barrier was calculated, so a member with no remark on a lower product may be only metastable too. Members can also differ in their cell, as each one's coverage shows, and unlike surfaces in their slab's thickness and in how fully they're ended."], "members": [{"member": "bare β-Ga₂O₃(010)", "note": "0.7 per nm²; Si bonded to the surface's O at 1.71 Å; counted from a metastable form of the clean slab; the search also met a lower product of a reaction, at -3.80 eV in r²SCAN+rVV10; its class is unchecked against measurements", "r²SCAN+rVV10": -2.58, "rev-vdW-DF2": -2.18, "RPBE-D3": -1.94, "HSE06-D3": -2.58, "ωB97M-V": -2.53}, {"member": "fluorinated β-Ga₂O₃(010), with 2.9 terminal F and 8.7 bridging F per nm²", "note": "0.7 per nm²; N bonded to the surface's Ga at 2.03 Å; counted from a metastable form of the clean slab; its class is unchecked against measurements", "r²SCAN+rVV10": -1.8, "rev-vdW-DF2": -1.49, "RPBE-D3": -1.22, "HSE06-D3": -1.67, "ωB97M-V": -1.71}, {"member": "hydroxylated β-Ga₂O₃(010), with 5.8 terminal OH and 5.8 bridging OH per nm²", "note": "0.7 per nm²; hydrogen-bonded; counted from a metastable form of the clean slab; its class is unchecked against measurements", "r²SCAN+rVV10": -0.76, "rev-vdW-DF2": -0.66, "RPBE-D3": -0.67, "HSE06-D3": -0.77, "ωB97M-V": -0.75}], "agreement": {"margin": 0.05, "all methods": {"on_each_member's_sign": {"agree": 3, "disagree": 0}, "on_each_pair's_order": {"agree": 3, "disagree": 0}}, "rev-vdW-DF2 against r²SCAN+rVV10": {"on_each_member's_sign": {"agree": 3, "disagree": 0}, "on_each_pair's_order": {"agree": 3, "disagree": 0}, "mean_difference": 0.27, "mean_absolute_difference_as_percent_of_the_mean_size": 15.8, "mean_absolute_difference_in_changes_between_members_as_percent_of_their_mean_size": 16.5}, "RPBE-D3 against r²SCAN+rVV10": {"on_each_member's_sign": {"agree": 3, "disagree": 0}, "on_each_pair's_order": {"agree": 3, "disagree": 0}, "mean_difference": 0.437, "mean_absolute_difference_as_percent_of_the_mean_size": 25.5, "mean_absolute_difference_in_changes_between_members_as_percent_of_their_mean_size": 30.2}, "HSE06-D3 against r²SCAN+rVV10": {"on_each_member's_sign": {"agree": 3, "disagree": 0}, "on_each_pair's_order": {"agree": 3, "disagree": 0}, "mean_difference": 0.04, "mean_absolute_difference_as_percent_of_the_mean_size": 2.7, "mean_absolute_difference_in_changes_between_members_as_percent_of_their_mean_size": 7.7}, "ωB97M-V against r²SCAN+rVV10": {"on_each_member's_sign": {"agree": 3, "disagree": 0}, "on_each_pair's_order": {"agree": 3, "disagree": 0}, "mean_difference": 0.05, "mean_absolute_difference_as_percent_of_the_mean_size": 2.9, "mean_absolute_difference_in_changes_between_members_as_percent_of_their_mean_size": 4.4}}}]}